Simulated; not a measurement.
{"formula": "GaAlBi2", "space_group": "R3m", "property": "phonon spectrum", "method": {"name": "harmonic phonons by finite displacements in r²SCAN+rVV10", "program": "The DFT code for the forces and phonopy 4.13 for the interpolation, with our own scripts for the force constants and sums", "known_error": "In our tests on crystals that r²SCAN makes metals without moments, the entropy at 298 K was typically 2% from the measured one and at worst 13% too low (13 crystals), the highest optical frequency at Γ, without any longitudinal shift, typically 4% and at worst 14% (14), and the zone's boundary wasn't tested."}, "notes": ["The force constants are from frozen waves at 8 distinct wavevectors, on a superlattice that is at least 17 Å across.", "The electrons are smeared by 0.15 eV, which weakens any anomaly that comes from the Fermi surface.", "The sums over the modes are given whether or not the crystal survives to each temperature, and leave out anharmonicity, thermal expansion and the electrons' part.", "The k-points can move a metal's low modes far: in our tests a denser mesh raised one by half in one metal, and made a large imaginary one real in another.", "An instability that the Fermi surface causes between the calculated wavevectors could be missed, as could a weak one to a uniform strain.", "The Debye temperature is that of a Debye spectrum with the same mean frequency, and can lie far from the usual one, which rests on the sound waves.", "The dispersion's lines are in the reciprocal axes of the conventional cell, and run from Γ up to the wave that doubles the primitive cell. A point with * is interpolated, which is least sure for the lowest branches, and can make a real mode imaginary.", "Wavevectors q are in the reciprocal axes of the conventional cell.", "The vibrations are calculated without spin–orbit coupling, which can shift them with such heavy atoms."], "caution": "Some of these results are doubtful; see the notes after them.", "structure": {"cell": {"a": 4.477, "c": 21.928}, "sites": [["Ga", "3a", 0, 0, 0], ["Al", "3a", 0, 0, 0.4996], ["Bi", "3a", 0, 0, 0.1247], ["Bi", "3a", 0, 0, 0.6251]], "relaxed_in": "r²SCAN+rVV10", "starting_structure": "a guess, made by putting other elements into another crystal's structure, and relaxing or resizing it with learned potentials"}, "values": {"has_imaginary_modes": false, "highest_frequency_cm-1": 307, "optical_frequencies_at_gamma_cm-1": [32, 32, 108, 186, 186, 188, 285, 285, 293], "frequencies_at_zone_boundary_cm-1": {"q = (0, 0, 3/2)": [27, 27, 30, 30, 73, 80, 184, 184, 194, 282, 282, 297], "q = (0, 1/2, 1)": [31, 31, 39, 39, 108, 111, 178, 178, 188, 274, 278, 307], "q = (1/2, 0, 1/2)": [37, 43, 52, 61, 97, 99, 173, 176, 186, 267, 269, 294]}, "dispersion_cm-1": {"(ζ, 0, 0)": {"ζ = 0": [0, 0, 0, 32, 32, 108, 186, 186, 188, 285, 285, 293], "ζ = 3/8*": [32, 43, 45, 56, 92, 102, 175, 177, 186, 271, 272, 295], "ζ = 3/4": [36, 38, 42, 57, 78, 90, 174, 177, 191, 269, 273, 298], "ζ = 9/8*": [24, 35, 36, 44, 59, 92, 182, 185, 188, 280, 285, 291], "ζ = 3/2": [31, 31, 39, 39, 108, 111, 178, 178, 188, 274, 278, 307]}, "(ζ, ζ, 0)": {"ζ = 0": [0, 0, 0, 32, 32, 108, 186, 186, 188, 285, 285, 293], "ζ = 1/6*": [29, 46, 51, 56, 74, 98, 176, 181, 182, 273, 279, 286], "ζ = 1/4": [39, 52, 58, 61, 90, 99, 170, 177, 180, 272, 274, 278], "ζ = 1/3*": [44, 48, 53, 61, 96, 100, 168, 176, 180, 270, 273, 278], "ζ = 1/2": [31, 31, 39, 39, 108, 111, 178, 178, 188, 274, 278, 307]}, "(0, 0, ζ)": {"ζ = 0": [0, 0, 0, 32, 32, 108, 186, 186, 188, 285, 285, 293], "ζ = 3/8*": [9, 9, 20, 32, 32, 106, 186, 186, 189, 285, 285, 293], "ζ = 3/4*": [17, 17, 32, 32, 40, 101, 185, 185, 191, 284, 284, 295], "ζ = 9/8*": [23, 23, 31, 31, 59, 91, 184, 184, 193, 283, 283, 296], "ζ = 3/2": [27, 27, 30, 30, 73, 80, 184, 184, 194, 282, 282, 297]}}, "density_of_states": {"bin_width_cm-1": 20, "percent_of_modes": [1, 11, 22, 2, 10, 4, 0, 0, 14, 11, 0, 0, 0, 15, 9, 1]}, "mean_frequency_cm-1": 145, "mean_frequency_by_element_cm-1": {"Ga": 152, "Al": 261, "Bi": 83}, "debye_temperature_of_the_mean_frequency_K": 278, "widest_gap_cm-1": 71, "branch_groups": [{"branches": 6, "range_cm-1": [0, 111], "kinetic_energy_percent": {"Bi": 85, "Ga": 10}}, {"branches": 3, "range_cm-1": [168, 194], "kinetic_energy_percent": {"Ga": 79, "Bi": 21}}, {"branches": 3, "range_cm-1": [265, 307], "kinetic_energy_percent": {"Al": 92}}], "zero_point_energy_meV_per_atom": 26.9, "vibrational_free_energy_meV_per_atom": {"50 K": 25, "100 K": 18, "200 K": -9, "298 K": -46, "600 K": -205, "1000 K": -474}, "vibrational_entropy_J_per_K_mol_atoms": {"50 K": 8.6, "100 K": 18.3, "200 K": 32.1, "298 K": 41.3, "600 K": 58.2, "1000 K": 70.8}, "isochoric_heat_capacity_J_per_K_mol_atoms": {"50 K": 10.8, "100 K": 17.2, "200 K": 22.2, "298 K": 23.6, "600 K": 24.6, "1000 K": 24.8}, "isochoric_specific_heat_at_298_K_J_per_g_K": 0.183, "mean_on_site_force_constant_N_per_m": {"Ga": 108, "Al": 115, "Bi": 127}, "rms_displacement_along_one_axis_at_298_K_Å": {"Ga": 0.129, "Al": 0.124, "Bi": 0.117}, "rms_displacement_along_one_axis_at_0_K_Å": {"Ga": 0.048, "Al": 0.056, "Bi": 0.037}, "rms_displacement_by_axis_at_298_K_Å": {"Ga": {"c": 0.13, "perpendicular to c": 0.129}, "Al": {"c": 0.123, "perpendicular to c": 0.124}, "Bi": {"c": 0.117, "perpendicular to c": 0.117}}}, "ground_state": {"method": "r²SCAN+rVV10", "program": "dft", "energy_above_hull_meV_per_atom": 18, "magnetic_order": "none"}, "notes_on_the_results": {"notes": ["The zone's boundary is listed only where a wave doubles the cell. The softest mode there has 75% of its kinetic energy on Bi and 25% on Ga, and moves the atoms mostly perpendicular to c.", "It's calculated as a metal, without LO–TO splitting, so if the real crystal has a gap, the top of each band of modes may be too low.", "The remaining notes are on the crystal's structure and ground state.", "The ground state's bands, in r²SCAN+rVV10, touch or overlap only slightly, and that functional can close a real gap.", "Spin–orbit coupling takes the ground state's density of states at the Fermi level from 0.01 to 0.03 per eV per atom."]}, "run_times": {"this_property": ["r²SCAN+rVV10 single point (4 atoms, 1,600 k-points): 40 s on 4 vCPUs (Intel Xeon).", "r²SCAN+rVV10 single point, 56 runs: from 15 s (4 atoms, 1,600 k-points) to 5.2 min (16 atoms, 400 k-points) on 16 vCPUs, summing to 76 min.", "phonopy, phonon spectrum and thermal properties from given force constants (4 atoms): 1 s on 4 vCPUs (AMD EPYC).", "phonopy, phonon density of states from given force constants (4 atoms): 1 s on 4 vCPUs (AMD EPYC).", "phonopy, phonon dispersion from given force constants (4 atoms): 1 s on 4 vCPUs (AMD EPYC).", "Together these used 20 vCPU-hours."]}}